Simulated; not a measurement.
{"formula": "BaAuGa2Ge", "space_group": "I4mm", "property": "Bader charges", "method": {"name": "r²SCAN, with Bader's analysis of the density", "program": "our DFT code", "known_error": "In our tests on over 100 crystals, our DFT code's and VASP's mean charges of an element differed by 0.01 e in the median, and by about 0.3 e at most, in perchlorates, where our DFT code's match a calculation with all the electrons."}, "notes": ["A Bader charge is not an oxidation state: in a salt it's usually smaller, and in an alloy it also counts how the atoms share the space.", "Our own script averages the atoms' charges, and gives any maximum of the density on a bond between two like atoms of a non-metal or metalloid to those atoms.", "Electrons between the atoms, as in an electride, count as an atom's unless the density has a maximum there.", "The values leave out spin–orbit coupling."], "values": {"mean_charges_e": {"Ba": 1.28, "Au": -1.07, "Ga": 0.21, "Ge": -0.62}, "mean_basin_volumes_Å3": {"Ba": 25.6, "Au": 26.8, "Ga": 18.4, "Ge": 24.2}}, "structure": {"cell": {"a": 4.564, "c": 10.889}, "sites": [["Ba", "2a", 0, 0, 0], ["Au", "2a", 0, 0, 0.3668], ["Ga", "4b", 0, 0.5, 0.2486], ["Ge", "2a", 0, 0, 0.6113]], "relaxed_in": "r²SCAN", "starting_structure": "a guess, made by putting other elements into another crystal's structure, and relaxing or resizing it with learned potentials"}, "ground_state": {"method": "r²SCAN", "program": "our DFT code", "energy_above_hull_meV_per_atom": 0, "magnetic_order": "none"}, "run_times": {"this_property": ["Our DFT code, r²SCAN single point with Bader charges (5 atoms, 864 k-points): 28 s on 4 vCPUs (AMD EPYC)."]}}